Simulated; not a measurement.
{"material": "P6₃/mmc C(0001) on Imma Ca₃GeO(110)", "family": "metals on semiconductors and insulators", "design": {"substrate": "Ca3GeO", "film": "C P6_3/mmc", "fit": 1}, "method": "One abrupt interface between two stoichiometric slabs in vacuum, at 0 K, with the film strained to the substrate. Indices are on the axes of each space group's standard setting. Each crystal was relaxed beforehand in r²SCAN+rVV10 in VASP. The learned potential PET-MAD ranked its faces and endings, and with D3 chose the arrangement, and but for magnetic metals and some other magnets set the film's thinning and inner displacements and each slab's far face, which DFT holds as they are. r²SCAN+rVV10 in our DFT code (PAW, 480 eV, dipole correction) relaxed up to 6 Å on each side of the interface, and the same atoms of each slab alone, for up to three pairs of endings. The values are those of the pair with the highest work of separation less the cost of its two cuts, which is the potential's less what the bare slabs gain in DFT. Band edges are those of the unstrained bulk crystals in HSE06, plus any spin–orbit shift from r²SCAN in VASP, lined up by the atoms' potentials in each slab's middle, and followed to the interface along any field there.", "check_against_measurements": {"summary": "The barriers were compared with published measurements on 249 pairs, whatever face was measured and with a pair's two barriers related by its measured gap, and were 0.45 eV off for electrons and 0.53 for holes (root mean square), with the largest misses on wide gaps. Their differences between two substrates under one metal beat predicting none, though for electrons only narrowly without the gaps of over 5 eV, but those between two metals on one substrate didn't: they were 0.44 eV off against 0.38, though 70% of those measured at 0.2 eV or more had the right sign. The works were compared with those of 62 pairs, mostly from liquid drops on ceramics or glass and then raised by 28% (the median by which the solid metals' calculated surface energies exceed their liquids' measured surface tensions), and were 0.76 J/m² too high on average, most of all on nitrides, SiC and diamond, and their differences were worse than predicting none (1.04 against 0.54 J/m²). The dipole is unchecked. Where two metals' barriers were calculated to differ by 0.65 eV or more, the measured difference was typically a third of that, so a ranking of metals is the calculation's, and may not hold in real contacts. The 25 electron barriers that were calculated at 0.6 eV or less, with 1.5 eV or more for holes, were 0.5 eV too low on average. About a fifth of the library was added after this comparison: most of its magnets, ordered alloys and semimetals, every crystal of over 24 atoms, and those with Pr, Nd or a noble gas. Eleven electron barriers with those metals, seven of them Cr's, were then 0.77 eV off, or 0.43 without Cr on BN, which was 2.2 eV too low. Three more were stopped unfinished.", "properties": {"electron barrier": {"bar": "missed, with an error in a change of substrate of 0.63 eV, against a bar of 0.40 and 1.31 for predicting no change", "least_change_taken_as_resolved": "0.65 eV"}, "hole barrier": {"bar": "missed, with an error in a change of substrate of 0.80 eV, against a bar of 0.40 and 1.71 for predicting no change", "least_change_taken_as_resolved": "0.8 eV"}}, "failed": {"a barrier's change between two metals on one substrate": "an error of 0.44 eV, against a bar of 0.40 and 0.38 for predicting no change", "work of separation": "an error in a change of 1.04 J/m², against a bar of 0.45 and 0.54 for predicting no change"}}, "known_limit": "Against measurements of liquid metals on crystals with a gap, this method's works of separation did worse than predicting no change. They are those of ideal, clean faces, and can be many times the measured ones, above all on diamond, SiC and nitrides. Our DFT code often warns that a k-mesh, which is shifted off Γ, lacks the crystal's symmetry. For 107 bulk crystals with that warning, the HSE06 gaps were within 0.1 eV of VASP's. Its effect on the slabs is untested.", "warnings": ["Nothing tests how far the two crystals would react in time, or whether this interface could be grown. Other faces, endings or oxygen contents can give very different values."], "caution": "Some of these results are doubtful; see the notes after them.", "substrate": {"formula": "Ca3GeO", "space_group": "Imma", "lattice_lengths_A": [6.639, 9.387, 6.67], "face": "(110)", "cells_in_the_ending": 2, "outer_planes_before_relaxing": "Ca₃Ge, O₂ at 1.4 Å, Ca₆Ge₂ at 2.7 Å", "on_the_relaxed_bare_face": "each element's outermost atom lies at a depth of 0.0 Å for Ca, 0.1 Å for Ge and 1.3 Å for O", "hse06_gap_eV": 0.61, "r2scan_rvv10_gap_without_spin_orbit_coupling_eV": 0.4, "spin_orbit_coupling_included": true, "bare_ionisation_energy_eV": 2.65, "bare_electron_affinity_eV": 2.04}, "film": {"formula": "C", "space_group": "P6_3/mmc", "lattice_lengths_A": [2.456, 2.456, 6.64], "face": "(0001)", "cells_in_the_ending": 1, "outer_planes_before_relaxing": "C₂, C₂ at 3.3 Å", "note": "The lattice lengths are the unstrained crystal's, and the bare levels the strained film's.", "bare_work_function_eV": 4.49}, "fit": "14 cells of C(0001) on 2 of Ca₃GeO(110), with [5-4-10] along [001], in 76.7 Å² and 202 atoms; the film is strained by +2.7% and +2.2% in the plane and +0.4% along its normal", "values": {"electron_barrier_eV": 0.74, "hole_barrier_eV": -0.13, "work_of_separation_J_per_m2": 0.53, "shortest_distance_across_A": 2.33, "interface_dipole_eV": 1.7}, "standard_errors": {"electron_barrier_eV": 0.2, "hole_barrier_eV": 0.2, "interface_dipole_eV": 0.2}, "definitions": {"electron_barrier_eV": "The substrate's conduction edge less the Fermi level.", "hole_barrier_eV": "The Fermi level less the substrate's valence edge.", "work_of_separation_J_per_m2": "The energy to part the interface into two relaxed slabs, with the film still strained.", "shortest_distance_across_A": "The shortest distance between an atom of the substrate and one of the film.", "interface_dipole_eV": "How far joining raises the film's levels against the substrate's, from where a common vacuum level puts them.", "standard_errors": "Rough allowances for tied endings, a field in a slab, charge in r²SCAN's bands or a semimetal's gap on the k-mesh. They aren't statistical, and leave out the method's own error."}, "search": ["the learned potential PET-MAD, with D3's dispersion, relaxed 64 placings of 2 pairs of endings, and has a work of separation of 0.45 J/m² for this one", "Ca₃GeO(110) is made neutral by a partly filled outer plane, and ends, before relaxing and in 2 cells of its face, in Ca₃Ge, O₂ at 1.4 Å, Ca₆Ge₂ at 2.7 Å", "C ends, before relaxing and in one cell of its face, in C₂, C₂ at 3.3 Å"], "other_endings": ["in the same DFT with Ca₃GeO ending in O, Ca₆Ge₂ at 1.4 Å, O₂ at 2.7 Å, which ranks 0.16 J/m² behind: electron barrier 0.85 eV, hole barrier −0.24 eV, dipole +0.85 eV and work of separation 0.45 J/m², with a bare ionisation energy of 3.40 eV for Ca₃GeO and C–Ca nearest across (its joined cell's furthest atom, of O, moved 1.15 Å; less sure, for charge in r²SCAN's own bands and a negative barrier)"], "bonding": "shortest distance across 2.33 Å (C–Ge, the film's atom first); contacts within 1.17 times their covalent radii and 0.7 Å of both atoms' shortest: C–Ca 13.0 per nm² at 2.62–2.88 Å", "structure": {"cell_A": [[-3.347, 5.77, 0.0], [-9.945, -5.77, 0.0], [0.0, 0.0, 50.4]], "symbols": "Ca Ge Ca Ca O O Ca Ca Ca Ge Ca Ge Ca Ca O O Ca Ca Ca Ge Ca Ge Ca Ca O O Ca Ca Ca Ge Ca Ge Ca Ca O O Ca Ca Ca Ge Ca Ge Ca Ca O O Ca Ca Ca Ge Ca Ge Ca Ca O O Ca Ca Ca Ge Ca Ge Ca Ca O O Ca Ca Ca Ge Ca Ge Ca Ca O O Ca Ca Ca Ge Ca Ge Ca Ca O O Ca Ca Ge Ca C C C C C C C C C C C C C C C C C C C C C C C C C C C C C C C C C C C C C C C C C C C C C C C C C C C C C C C C C C C C C C C C C C C C C C C C C C C C C C C C C C C C C C C C C C C C C C C C C C C C C C C C C C C C C C C C", "substrate_atoms": 90, "positions_from_the_learned_potential_A": [[-8.52, -4.51, 6.73], [-9.96, -1.9, 6.68], [-2.88, 3.49, 6.61], [-7.12, -1.42, 6.89], [-6.8, -3.59, 7.91], [-3.25, 2.0, 8.09], [-3.37, -0.02, 8.93], [-10.0, -0.09, 8.99], [-8.25, 2.61, 9.19], [-3.31, 5.63, 9.24], [-11.31, -3.2, 9.18], [-6.57, 0.04, 9.38], [-4.76, 2.85, 9.47], [-8.11, -2.81, 9.57], [-6.66, 3.83, 10.51], [-9.93, -1.91, 10.66], [-5.07, -1.01, 11.8], [-11.75, -1.05, 11.79], [-1.78, -0.71, 11.9], [-9.96, 1.93, 12.0], [-8.45, -0.69, 11.98], [-3.3, 1.9, 12.03], [-6.51, 2.01, 12.07], [-9.8, -3.76, 12.07], [-9.94, -5.77, 13.31], [-6.64, 0.0, 13.31], [-6.78, -2.01, 14.54], [-3.48, 3.76, 14.54], [-11.49, 0.72, 14.66], [-6.65, 3.84, 14.66], [-4.84, 0.72, 14.66], [-9.95, -1.93, 14.66], [-8.16, 1.05, 14.78], [-1.52, 1.05, 14.78], [-6.63, -3.84, 16.02], [-3.33, 1.92, 16.02], [-8.44, -2.97, 17.25], [-5.14, 2.8, 17.25], [-5.11, -2.64, 17.37], [-9.95, -5.76, 17.37], [-11.76, -2.64, 17.37], [-6.65, 0.01, 17.37], [-9.82, 0.09, 17.49], [-3.18, 0.09, 17.49], [-3.31, -1.92, 18.73], [-9.96, -1.92, 18.73], [-10.1, -3.93, 19.96], [-6.8, 1.84, 19.96], [-4.86, 4.56, 20.08], [-9.97, 1.92, 20.08], [-8.16, -1.21, 20.08], [-3.32, 1.92, 20.08], [-11.48, -0.88, 20.2], [-4.83, -0.88, 20.2], [-9.94, -5.77, 21.44], [-6.64, 0.0, 21.44], [-1.81, 0.88, 22.68], [-8.46, 0.88, 22.68], [-8.43, -4.56, 22.79], [-3.32, -1.91, 22.79], [-5.13, 1.21, 22.79], [-9.96, -1.91, 22.79], [-3.19, 3.93, 22.91], [-6.49, -1.84, 22.91], [-9.98, 1.92, 24.15], [-3.33, 1.92, 24.15], [-3.4, -0.12, 25.31], [-10.04, -0.09, 25.37], [-8.19, 2.65, 25.5], [-9.95, -5.75, 25.41], [-1.54, 2.64, 25.58], [-6.65, 0.01, 25.45], [-4.86, 2.91, 25.67], [-8.2, -2.88, 25.67], [-6.66, 3.85, 26.78], [-9.93, -1.9, 26.95], [-5.07, -0.93, 27.96], [-11.8, -0.86, 27.96], [-1.83, -0.66, 28.18], [-6.68, -3.86, 28.11], [-8.31, -0.68, 28.21], [-3.29, 2.03, 28.19], [-6.66, 2.0, 28.43], [-9.89, -3.79, 28.64], [-3.36, 5.7, 29.34], [-6.5, -0.15, 29.52], [-6.31, -2.24, 30.67], [-3.66, 4.18, 30.84], [-3.31, -1.86, 30.57], [-4.8, 0.82, 30.86], [-7.84, -1.01, 43.79], [-7.35, -2.38, 43.79], [-7.81, -1.0, 40.24], [-8.75, -2.1, 40.24], [-7.8, -0.93, 36.7], [-7.32, -2.3, 36.7], [-7.81, -0.92, 33.29], [-8.77, -2.01, 33.28], [-8.3, -3.48, 43.79], [-11.17, 0.92, 43.79], [-8.27, -3.47, 40.24], [-9.21, -4.57, 40.24], [-8.26, -3.4, 36.69], [-11.13, 0.99, 36.69], [-8.27, -3.39, 33.27], [-9.22, -4.48, 33.31], [-9.74, 0.64, 43.79], [-9.26, -0.73, 43.79], [-9.71, 0.65, 40.24], [-10.66, -0.45, 40.24], [-9.7, 0.72, 36.69], [-9.22, -0.65, 36.7], [-9.72, 0.73, 33.3], [-10.66, -0.36, 33.3], [-10.67, -4.3, 43.79], [-0.24, 0.09, 43.79], [-10.64, -4.29, 40.24], [-1.64, 0.38, 40.24], [-10.63, -4.22, 36.7], [-0.21, 0.17, 36.71], [-10.64, -4.21, 33.3], [-1.65, 0.46, 33.32], [-12.11, -0.18, 43.79], [-11.63, -1.56, 43.79], [-12.08, -0.17, 40.24], [-3.08, 4.5, 40.24], [-12.08, -0.11, 36.7], [-11.59, -1.48, 36.71], [-12.08, -0.08, 33.33], [-3.08, 4.6, 33.37], [-10.21, -1.83, 43.79], [-9.72, -3.2, 43.79], [-10.18, -1.82, 40.24], [-11.12, -2.92, 40.24], [-10.17, -1.75, 36.69], [-9.69, -3.13, 36.7], [-10.19, -1.73, 33.3], [-11.12, -2.84, 33.3], [-3.1, 0.64, 43.79], [-2.61, -0.73, 43.79], [-3.07, 0.65, 40.24], [-4.01, -0.45, 40.24], [-3.06, 0.72, 36.71], [-2.58, -0.66, 36.73], [-3.07, 0.74, 33.31], [-4.02, -0.36, 33.36], [-4.54, 4.76, 43.79], [-4.06, 3.39, 43.79], [-4.51, 4.77, 40.24], [-5.45, 3.67, 40.24], [-4.5, 4.84, 36.72], [-4.02, 3.47, 36.72], [-4.51, 4.87, 33.37], [-5.45, 3.77, 33.35], [-2.63, 3.11, 43.79], [-2.15, 1.74, 43.79], [-2.6, 3.13, 40.24], [-3.55, 2.03, 40.24], [-2.6, 3.19, 36.7], [-2.11, 1.82, 36.71], [-2.6, 3.21, 33.31], [-3.55, 2.11, 33.28], [-5.47, -0.18, 43.79], [-4.98, -1.56, 43.79], [-5.44, -0.17, 40.24], [-6.38, -1.27, 40.24], [-5.43, -0.1, 36.72], [-4.95, -1.48, 36.71], [-5.44, -0.09, 33.35], [-6.39, -1.19, 33.31], [-3.56, -1.83, 43.79], [-6.43, 2.57, 43.79], [-3.53, -1.82, 40.24], [-7.82, 2.85, 40.24], [-3.53, -1.75, 36.72], [-6.39, 2.64, 36.73], [-3.53, -1.73, 33.34], [-7.82, 2.93, 33.36], [-5.0, 2.29, 43.79], [-4.52, 0.92, 43.79], [-4.97, 2.3, 40.24], [-5.92, 1.2, 40.24], [-4.97, 2.37, 36.72], [-4.48, 1.0, 36.72], [-4.98, 2.39, 33.32], [-5.92, 1.29, 33.35], [-5.93, -2.66, 43.79], [-8.8, 1.74, 43.79], [-5.9, -2.64, 40.24], [-6.84, -3.74, 40.24], [-5.89, -2.58, 36.71], [-8.76, 1.82, 36.71], [-5.89, -2.57, 33.35], [-6.84, -3.66, 33.29], [-7.37, 1.47, 43.79], [-6.89, 0.09, 43.79], [-7.34, 1.48, 40.24], [-8.29, 0.38, 40.24], [-7.34, 1.54, 36.72], [-6.86, 0.17, 36.71], [-7.35, 1.56, 33.34], [-8.29, 0.46, 33.31]], "relaxed_positions_A": [[-8.52, -4.51, 6.73], [-9.96, -1.9, 6.68], [-2.88, 3.49, 6.61], [-7.12, -1.42, 6.89], [-6.8, -3.59, 7.91], [-3.25, 2.0, 8.09], [-3.37, -0.02, 8.93], [-10.0, -0.09, 8.99], [-8.25, 2.61, 9.19], [-3.31, 5.63, 9.24], [-11.31, -3.2, 9.18], [-6.57, 0.04, 9.38], [-4.76, 2.85, 9.47], [-8.11, -2.81, 9.57], [-6.66, 3.83, 10.51], [-9.93, -1.91, 10.66], [-5.07, -1.01, 11.8], [-11.75, -1.05, 11.79], [-1.78, -0.71, 11.9], [-9.96, 1.93, 12.0], [-8.45, -0.69, 11.98], [-3.3, 1.9, 12.03], [-6.51, 2.01, 12.07], [-9.8, -3.76, 12.07], [-9.94, -5.77, 13.31], [-6.64, 0.0, 13.31], [-6.78, -2.01, 14.54], [-3.48, 3.76, 14.54], [-11.49, 0.72, 14.66], [-6.65, 3.84, 14.66], [-4.84, 0.72, 14.66], [-9.95, -1.93, 14.66], [-8.16, 1.05, 14.78], [-1.52, 1.05, 14.78], [-6.63, -3.84, 16.02], [-3.33, 1.92, 16.02], [-8.44, -2.97, 17.25], [-5.14, 2.8, 17.25], [-5.11, -2.64, 17.37], [-9.95, -5.76, 17.37], [-11.76, -2.64, 17.37], [-6.65, 0.01, 17.37], [-9.82, 0.09, 17.49], [-3.18, 0.09, 17.49], [-3.31, -1.92, 18.73], [-9.96, -1.92, 18.73], [-10.1, -3.93, 19.96], [-6.8, 1.84, 19.96], [-4.86, 4.56, 20.08], [-9.97, 1.92, 20.08], [-8.16, -1.21, 20.08], [-3.32, 1.92, 20.08], [-11.48, -0.88, 20.2], [-4.83, -0.88, 20.2], [-9.94, -5.77, 21.44], [-6.64, 0.0, 21.44], [-1.81, 0.88, 22.68], [-8.46, 0.88, 22.68], [-8.43, -4.56, 22.79], [-3.32, -1.91, 22.79], [-5.13, 1.21, 22.79], [-9.96, -1.91, 22.79], [-3.19, 3.93, 22.91], [-6.49, -1.84, 22.91], [-9.98, 1.92, 24.15], [-3.33, 1.92, 24.15], [-3.41, -0.11, 25.32], [-10.05, -0.1, 25.37], [-8.19, 2.65, 25.48], [-9.97, -5.75, 25.41], [-1.55, 2.65, 25.57], [-6.66, 0.0, 25.48], [-4.87, 2.94, 25.66], [-8.21, -2.87, 25.66], [-6.67, 3.83, 26.83], [-9.94, -1.91, 26.95], [-5.13, -1.02, 27.95], [-11.82, -0.85, 27.94], [-1.85, -0.63, 28.19], [-6.68, -3.85, 28.09], [-8.35, -0.68, 28.23], [-3.33, 2.08, 28.21], [-6.63, 1.95, 28.41], [-9.91, -3.8, 28.58], [-3.38, 5.7, 29.32], [-6.49, -0.18, 29.5], [-6.39, -2.33, 30.67], [-3.63, 4.1, 30.75], [-3.31, -1.92, 30.59], [-4.74, 0.77, 30.73], [-7.67, -0.96, 43.41], [-7.18, -2.33, 43.41], [-7.64, -0.95, 39.86], [-8.58, -2.05, 39.86], [-7.58, -0.89, 36.49], [-7.1, -2.26, 36.5], [-7.5, -0.88, 33.16], [-8.44, -1.97, 33.12], [-8.13, -3.43, 43.41], [-11.0, 0.96, 43.41], [-8.1, -3.42, 39.86], [-9.04, -4.52, 39.86], [-8.04, -3.36, 36.5], [-10.91, 1.04, 36.49], [-7.97, -3.35, 33.14], [-8.9, -4.45, 33.13], [-9.57, 0.69, 43.41], [-9.09, -0.69, 43.41], [-9.54, 0.7, 39.86], [-10.49, -0.4, 39.86], [-9.49, 0.76, 36.49], [-9.0, -0.61, 36.5], [-9.41, 0.77, 33.15], [-10.35, -0.33, 33.13], [-10.5, -4.26, 43.41], [-0.07, 0.14, 43.41], [-10.47, -4.25, 39.86], [-1.47, 0.42, 39.86], [-10.42, -4.18, 36.5], [0.01, 0.22, 36.49], [-10.33, -4.18, 33.12], [-1.33, 0.51, 33.13], [-11.94, -0.14, 43.41], [-11.46, -1.51, 43.41], [-11.91, -0.13, 39.86], [-2.91, 4.54, 39.86], [-11.86, -0.06, 36.5], [-11.37, -1.43, 36.49], [-11.76, -0.05, 33.16], [-2.76, 4.63, 33.2], [-10.04, -1.79, 43.41], [-9.56, -3.16, 43.41], [-10.01, -1.77, 39.86], [-10.95, -2.87, 39.86], [-9.95, -1.71, 36.49], [-9.47, -3.08, 36.49], [-9.86, -1.7, 33.12], [-10.81, -2.79, 33.12], [-2.93, 0.69, 43.41], [-2.44, -0.69, 43.41], [-2.9, 0.7, 39.86], [-3.84, -0.4, 39.86], [-2.84, 0.77, 36.49], [-2.36, -0.61, 36.49], [-2.76, 0.78, 33.14], [-3.71, -0.3, 33.13], [-4.37, 4.81, 43.41], [-3.89, 3.44, 43.41], [-4.34, 4.82, 39.86], [-5.28, 3.72, 39.86], [-4.28, 4.89, 36.49], [-3.8, 3.51, 36.49], [-4.2, 4.9, 33.19], [-5.13, 3.81, 33.13], [-2.46, 3.16, 43.41], [-1.98, 1.79, 43.41], [-2.43, 3.17, 39.86], [-3.38, 2.07, 39.86], [-2.38, 3.24, 36.5], [-1.9, 1.87, 36.49], [-2.28, 3.25, 33.15], [-3.24, 2.15, 33.16], [-5.3, -0.14, 43.41], [-4.81, -1.51, 43.41], [-5.27, -0.13, 39.86], [-6.21, -1.22, 39.86], [-5.21, -0.06, 36.5], [-4.73, -1.43, 36.49], [-5.13, -0.04, 33.2], [-6.08, -1.15, 33.17], [-3.39, -1.79, 43.41], [-6.26, 2.61, 43.41], [-3.36, -1.77, 39.86], [-7.65, 2.9, 39.86], [-3.3, -1.71, 36.49], [-6.17, 2.69, 36.49], [-3.23, -1.7, 32.9], [-7.53, 2.96, 33.11], [-4.83, 2.34, 43.41], [-4.35, 0.96, 43.41], [-4.8, 2.35, 39.86], [-5.75, 1.25, 39.86], [-4.75, 2.41, 36.49], [-4.27, 1.04, 36.49], [-4.66, 2.43, 33.17], [-5.62, 1.33, 33.2], [-5.76, -2.61, 43.41], [-8.63, 1.79, 43.41], [-5.73, -2.6, 39.86], [-6.67, -3.7, 39.86], [-5.67, -2.54, 36.5], [-8.54, 1.86, 36.5], [-5.59, -2.53, 33.19], [-6.54, -3.63, 33.17], [-7.2, 1.51, 43.41], [-6.72, 0.14, 43.41], [-7.17, 1.52, 39.86], [-8.12, 0.42, 39.86], [-7.11, 1.59, 36.5], [-6.63, 0.21, 36.49], [-7.05, 1.6, 33.18], [-7.98, 0.5, 33.17]], "largest_force_eV_per_A": 0.141}, "notes_on_the_results": {"warnings": ["Alone, the slab of Ca₃GeO has states deep in its gap, as a face that isn't fully reconstructed does. Its bare levels, the dipole and the work may therefore be far from a real surface's, and so may the line-up where the crystals hardly bond.", "The Fermi level has reached r²SCAN's own valence band, whose carriers hold it back, so the barriers are less sure. The edges are read just behind the relaxed atoms.", "A negative barrier's size isn't reliable, since the edges were corrected after the charge had settled, and the k-mesh misses the band's extremum. It means that there is little or no barrier, and that the other is about the gap.", "C has few states at its Fermi level, which its faces, strain or doping can therefore move, and it's calculated without spin–orbit coupling. On this k-mesh its slab shows a gap of 0.34 eV, within which that level is unsure, and the standard errors allow half of it."]}, "run_times": ["structure search with the learned potential PET-MAD and D3 (202 atoms): 1,043 s on 16 vCPUs (AMD EPYC).", "r²SCAN+rVV10 potentials and edges of a bulk crystal in our DFT code (10 atoms): 11 s on 16 vCPUs (AMD EPYC).", "HSE06 band edges of a bulk crystal in our DFT code (10 atoms): 8 s on 16 vCPUs (AMD EPYC).", "r²SCAN+rVV10 relaxation of a slab in our DFT code, 6 runs (90 to 202 atoms): 146 to 2,826 s each on 16 vCPUs (AMD EPYC, Intel Xeon).", "r²SCAN+rVV10 single point of a slab in our DFT code, 2 runs (202 atoms): 358 to 613 s each on 60 vCPUs (AMD EPYC).", "r²SCAN+rVV10 single point of a slab in our DFT code, 3 runs (90 to 112 atoms): 124 to 493 s each on 16 vCPUs (Intel Xeon)."]}